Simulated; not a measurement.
{"series": "Wet etching by F⁻, with 3 further water molecules: B–NHB(NH₂)₂, with NH₂ or OH on the centre", "what_changes": "the number of OH groups on the centre", "about": "These values are gathered from the members' own records, and the series may have further members that aren't given here. A pair of members is compared in the methods that have both. The methods disagree on it if two put it in opposite orders, each by more than any stated margin, and it's otherwise too close to tell if one is within that margin. Signs are counted likewise. A percentage is null where the mean size is within the margin. Agreement between methods doesn't show that they're right.", "quantities": [{"quantity": "the free-energy barrier at 25 °C, in kJ/mol, as the largest rise from the separate reactants, their complex or an intermediate", "methods_and_checks": ["Each cluster is a free molecule, whose name gives the bond that breaks after a dash, or as atoms 1 and 2 of its SMILES, and one step's rate isn't a film's etch rate. The functionals' values are def2-TZVPD single points by PySCF 2.15.1, in SMD water unless another continuum is named, on B3LYP-D4's structures, which a learned potential proposed, and with B3LYP-D4's vibrations. Any CCSD(T) is Psi4 1.11's DLPNO, with MP2's correction to the basis limit and ωB97M-V's solvation. The separate reactants are the cluster alone, and the etchant with its waters, each at 1 mol/L but for water, which is pure. Every method's barrier is along the path whose top is the lowest found by ωB97M-V, though it may start from a minimum beside that path, and every method's highest free energy is on that same path, which needn't be the lowest by the other methods. These calculations missed their check against measurements. ωB97M-V's barriers are 13 kJ/mol (17%) off on average for molecules in water, and order 49 of 53 clearly different pairs rightly, but its differences are about as far off as the measured ones are large. Against films' etch rates it's 27 kJ/mol (30%) off for Si, Ge and their compounds, and 44 (54%) too low for metals' oxides. It orders only 24 of 35 clear pairs of films rightly, and wrongly makes nitride faster than silica in dilute HF, and Ge slower than Si in H₂O₂."], "members": [{"member": "B(NH₂)₂–NHB(NH₂)₂", "note": "Associative.", "ωB97M-V": 120.1, "PBE0-D3(BJ)": 118.4, "r²SCAN-D4": 110.0, "LC-ωPBE-D3(BJ)": 127.2, "CCSD(T)": 125.5, "ωB97M-V in C-PCM": 129.2}, {"member": "B(NH₂)(OH)–NHB(NH₂)₂", "note": "Associative.", "ωB97M-V": 93.7, "PBE0-D3(BJ)": 93.8, "r²SCAN-D4": 82.9, "LC-ωPBE-D3(BJ)": 102.8, "CCSD(T)": 100.6, "ωB97M-V in C-PCM": 91.4}, {"member": "B(OH)₂–NHB(NH₂)₂", "note": "Associative.", "ωB97M-V": 73.2, "PBE0-D3(BJ)": 72.5, "r²SCAN-D4": 62.2, "LC-ωPBE-D3(BJ)": 81.2, "CCSD(T)": 80.4, "ωB97M-V in C-PCM": 78.0}], "agreement": {"margin": 4.0, "all methods": {"on_each_member's_sign": {"agree": 3, "disagree": 0}, "on_each_pair's_order": {"agree": 3, "disagree": 0}}, "PBE0-D3(BJ) against ωB97M-V": {"on_each_member's_sign": {"agree": 3, "disagree": 0}, "on_each_pair's_order": {"agree": 3, "disagree": 0}, "mean_difference": -0.767, "mean_absolute_difference_as_percent_of_the_mean_size": 0.9, "mean_absolute_difference_in_changes_between_members_as_percent_of_their_mean_size": 3.8}, "r²SCAN-D4 against ωB97M-V": {"on_each_member's_sign": {"agree": 3, "disagree": 0}, "on_each_pair's_order": {"agree": 3, "disagree": 0}, "mean_difference": -10.6, "mean_absolute_difference_as_percent_of_the_mean_size": 11.1, "mean_absolute_difference_in_changes_between_members_as_percent_of_their_mean_size": 1.9}, "LC-ωPBE-D3(BJ) against ωB97M-V": {"on_each_member's_sign": {"agree": 3, "disagree": 0}, "on_each_pair's_order": {"agree": 3, "disagree": 0}, "mean_difference": 8.07, "mean_absolute_difference_as_percent_of_the_mean_size": 8.4, "mean_absolute_difference_in_changes_between_members_as_percent_of_their_mean_size": 4.3}, "CCSD(T) against ωB97M-V": {"on_each_member's_sign": {"agree": 3, "disagree": 0}, "on_each_pair's_order": {"agree": 3, "disagree": 0}, "mean_difference": 6.5, "mean_absolute_difference_as_percent_of_the_mean_size": 6.8, "mean_absolute_difference_in_changes_between_members_as_percent_of_their_mean_size": 3.8}, "ωB97M-V in C-PCM against ωB97M-V": {"on_each_member's_sign": {"agree": 3, "disagree": 0}, "on_each_pair's_order": {"agree": 3, "disagree": 0}, "mean_difference": 3.87, "mean_absolute_difference_as_percent_of_the_mean_size": 5.6, "mean_absolute_difference_in_changes_between_members_as_percent_of_their_mean_size": 24.3}}}, {"quantity": "the path's highest free energy above the separate reactants at 25 °C, in kJ/mol", "methods_and_checks": ["Each cluster is a free molecule, whose name gives the bond that breaks after a dash, or as atoms 1 and 2 of its SMILES, and one step's rate isn't a film's etch rate. The functionals' values are def2-TZVPD single points by PySCF 2.15.1, in SMD water unless another continuum is named, on B3LYP-D4's structures, which a learned potential proposed, and with B3LYP-D4's vibrations. Any CCSD(T) is Psi4 1.11's DLPNO, with MP2's correction to the basis limit and ωB97M-V's solvation. The separate reactants are the cluster alone, and the etchant with its waters, each at 1 mol/L but for water, which is pure. Every method's barrier is along the path whose top is the lowest found by ωB97M-V, though it may start from a minimum beside that path, and every method's highest free energy is on that same path, which needn't be the lowest by the other methods. These calculations missed their check against measurements. ωB97M-V's barriers are 13 kJ/mol (17%) off on average for molecules in water, and order 49 of 53 clearly different pairs rightly, but its differences are about as far off as the measured ones are large. Against films' etch rates it's 27 kJ/mol (30%) off for Si, Ge and their compounds, and 44 (54%) too low for metals' oxides. It orders only 24 of 35 clear pairs of films rightly, and wrongly makes nitride faster than silica in dilute HF, and Ge slower than Si in H₂O₂."], "members": [{"member": "B(NH₂)₂–NHB(NH₂)₂", "ωB97M-V": 120.1, "PBE0-D3(BJ)": 118.4, "r²SCAN-D4": 110.0, "LC-ωPBE-D3(BJ)": 127.2, "CCSD(T)": 125.5, "ωB97M-V in C-PCM": 129.2}, {"member": "B(NH₂)(OH)–NHB(NH₂)₂", "ωB97M-V": 93.7, "PBE0-D3(BJ)": 93.8, "r²SCAN-D4": 82.9, "LC-ωPBE-D3(BJ)": 102.8, "CCSD(T)": 100.6, "ωB97M-V in C-PCM": 91.4}, {"member": "B(OH)₂–NHB(NH₂)₂", "ωB97M-V": 73.2, "PBE0-D3(BJ)": 72.5, "r²SCAN-D4": 62.2, "LC-ωPBE-D3(BJ)": 81.2, "CCSD(T)": 80.4, "ωB97M-V in C-PCM": 78.0}], "agreement": {"margin": 4.0, "all methods": {"on_each_member's_sign": {"agree": 3, "disagree": 0}, "on_each_pair's_order": {"agree": 3, "disagree": 0}}, "PBE0-D3(BJ) against ωB97M-V": {"on_each_member's_sign": {"agree": 3, "disagree": 0}, "on_each_pair's_order": {"agree": 3, "disagree": 0}, "mean_difference": -0.767, "mean_absolute_difference_as_percent_of_the_mean_size": 0.9, "mean_absolute_difference_in_changes_between_members_as_percent_of_their_mean_size": 3.8}, "r²SCAN-D4 against ωB97M-V": {"on_each_member's_sign": {"agree": 3, "disagree": 0}, "on_each_pair's_order": {"agree": 3, "disagree": 0}, "mean_difference": -10.6, "mean_absolute_difference_as_percent_of_the_mean_size": 11.1, "mean_absolute_difference_in_changes_between_members_as_percent_of_their_mean_size": 1.9}, "LC-ωPBE-D3(BJ) against ωB97M-V": {"on_each_member's_sign": {"agree": 3, "disagree": 0}, "on_each_pair's_order": {"agree": 3, "disagree": 0}, "mean_difference": 8.07, "mean_absolute_difference_as_percent_of_the_mean_size": 8.4, "mean_absolute_difference_in_changes_between_members_as_percent_of_their_mean_size": 4.3}, "CCSD(T) against ωB97M-V": {"on_each_member's_sign": {"agree": 3, "disagree": 0}, "on_each_pair's_order": {"agree": 3, "disagree": 0}, "mean_difference": 6.5, "mean_absolute_difference_as_percent_of_the_mean_size": 6.8, "mean_absolute_difference_in_changes_between_members_as_percent_of_their_mean_size": 3.8}, "ωB97M-V in C-PCM against ωB97M-V": {"on_each_member's_sign": {"agree": 3, "disagree": 0}, "on_each_pair's_order": {"agree": 3, "disagree": 0}, "mean_difference": 3.87, "mean_absolute_difference_as_percent_of_the_mean_size": 5.6, "mean_absolute_difference_in_changes_between_members_as_percent_of_their_mean_size": 24.3}}}]}